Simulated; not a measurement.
{"material": "P3₁21 GeO₂(10-11) on Fm-3m Cs₂PbCl₆(100)", "family": "junctions of semiconductors and insulators", "design": {"substrate": "Cs2PbCl6", "film": "GeO2 P3_121", "fit": 1}, "method": "One abrupt interface between two stoichiometric slabs in vacuum, at 0 K, with the film strained to the substrate. Indices are on the axes of each space group's standard setting. Each crystal was relaxed beforehand in r²SCAN+rVV10 in VASP. The learned potential PET-MAD ranked its faces and endings, and with D3 chose the arrangement, and but for magnetic metals and some other magnets set the film's thinning and inner displacements and each slab's far face, which DFT holds as they are. r²SCAN+rVV10 in our DFT code (PAW, 480 eV, dipole correction) relaxed up to 6 Å on each side of the interface, and the same atoms of each slab alone, for up to three pairs of endings. The values are those of the pair with the highest work of separation less the cost of its two cuts, which is the potential's less what the bare slabs gain in DFT. That pair's bare film is then compared, by its shape, with a table, made once beforehand, of the substrates that this library's calculations relaxed for the same cut of its face. Here the most like of them lies clearly above the lowest in a cell that tiles this one, of those with no more paired anions. So the film is also started from that lowest slab, strained to fit, and relaxed and run in the same way as the search's. It ends 0.22 J/m² lower, so the work of separation, the film's bare levels and the dipole are that film's. The field that carries the film's band edges to the interface in the joined cell is still fitted with the search's own film. Band edges are those of the unstrained bulk crystals in HSE06, plus any spin–orbit shift, lined up by the atoms' potentials in each slab's middle, and followed to the interface along any field there. The spin–orbit shifts of Cs₂PbCl₆ are HSE06's own, on that build. They're how far the whole zone's edges move, against the mean potential, when the coupling is turned on. The spin–orbit shifts of GeO₂ are from r²SCAN in VASP.", "check_against_measurements": {"summary": "The valence offsets were compared with published measurements on 103 pairs, whatever face was measured, and the conduction offsets on 40, many of them derived from measured gaps. They were 0.91 and 0.93 eV off (root mean square). Half of the valence offsets were within 0.38 eV, but 19 missed by over 1 eV, and the worst by 3.9 eV. Sorted afterwards, those with a face that is said to be made neutral by a partly filled plane, or with a warning of a field, did no better than predicting no change, and those with a gap of over 6 eV were about 1.2 eV off. The work and the dipole are unchecked. About a fifth of the library was added after this comparison: most of its magnets, ordered alloys and semimetals, every crystal of over 24 atoms, and those with Pr, Nd or a noble gas.", "properties": {"valence offset": {"bar": "missed, with a mean error in a change of 0.92 eV, against a bar of 0.35 and 1.76 for predicting no change", "least_change_taken_as_resolved": "0.95 eV"}, "conduction offset": {"bar": "missed, with a mean error in a change of 0.70 eV, against a bar of 0.35 and 1.42 for predicting no change", "least_change_taken_as_resolved": "0.95 eV"}}}, "known_limit": "Our DFT code often warns that a k-mesh, which is shifted off Γ, lacks the crystal's symmetry. For 107 bulk crystals with that warning, the HSE06 gaps were within 0.1 eV of VASP's. Its effect on the slabs is untested.", "warnings": ["Nothing tests how far the two crystals would react in time, or whether this interface could be grown. Other faces, endings or oxygen contents can give very different values."], "caution": "Some of these results are doubtful; see the notes after them.", "substrate": {"formula": "Cs2PbCl6", "space_group": "Fm-3m", "lattice_lengths_A": [10.377, 10.377, 10.377], "face": "(100)", "cells_in_the_ending": 1, "outer_planes_before_relaxing": "CsCl, PbCl₄ at 2.6 Å (the cut goes through a plane of Cs₂Cl₂, and leaves it partly filled, with CsCl)", "on_the_relaxed_bare_face": "each element's outermost atom lies at a depth of 0.0 Å for Cl, 0.3 Å for Cs and 2.6 Å for Pb", "hse06_gap_eV": 2.43, "r2scan_rvv10_gap_without_spin_orbit_coupling_eV": 1.59, "spin_orbit_coupling_included": true, "bare_ionisation_energy_eV": 6.81, "bare_electron_affinity_eV": 4.38}, "film": {"formula": "GeO2", "space_group": "P3_121", "lattice_lengths_A": [4.927, 4.927, 5.651], "face": "(10-11)", "cells_in_the_ending": 1, "outer_planes_before_relaxing": "O, GeO at 0.9 Å, GeO₂ at 1.3 Å, GeO at 1.8 Å", "on_the_relaxed_bare_face": "each element's outermost atom lies at a depth of 0.0 Å for O and 1.1 Å for Ge", "note": "The lattice lengths are the unstrained crystal's, and the bare levels the strained film's.", "hse06_gap_eV": 5.43, "r2scan_rvv10_gap_without_spin_orbit_coupling_eV": 4.14, "spin_orbit_coupling_included": true, "bare_ionisation_energy_eV": 9.43, "bare_electron_affinity_eV": 4.0}, "fit": "3 cells of GeO₂(10-11) on 2 of Cs₂PbCl₆(100), with [01-1-1] along [001], in 107.7 Å² and 234 atoms; the film is strained by +3.6% and −0.7% in the plane and −0.4% along its normal", "values": {"valence_offset_eV": null, "conduction_offset_eV": null, "work_of_separation_J_per_m2": null, "shortest_distance_across_A": null, "interface_dipole_eV": null, "alignment": null}, "standard_errors": {}, "definitions": {"valence_offset_eV": "The film's valence edge less the substrate's.", "conduction_offset_eV": "The film's conduction edge less the substrate's.", "work_of_separation_J_per_m2": "The energy to part the interface into two relaxed slabs, with the film still strained.", "shortest_distance_across_A": "The shortest distance between an atom of the substrate and one of the film.", "interface_dipole_eV": "How far joining raises the film's levels against the substrate's, from where a common vacuum level puts them."}, "search": ["Cs₂PbCl₆ ends, before relaxing and in one cell of its face, in CsCl, PbCl₄ at 2.6 Å (the cut goes through a plane of Cs₂Cl₂, and leaves it partly filled, with CsCl)", "GeO₂ ends, before relaxing and in one cell of its face, in O, GeO at 0.9 Å, GeO₂ at 1.3 Å, GeO at 1.8 Å", "GeO₂ is chiral, and the search may have laid it in either hand"], "other_endings": [], "bonding": null, "structure": {"cell_A": [[7.337, 7.337, 0.0], [-7.337, 7.337, 0.0], [0.0, 0.0, 56.0]], "symbols": "Cs Cl Pb Cl Cl Cl Cl Cl Cs Cs Cl Pb Cl Cl Cl Cl Cl Cs Cs Cl Pb Cl Cl Cl Cl Cl Cs Cs Cl Pb Cl Cl Cl Cl Cl Cs Cs Cl Pb Cl Cl Cl Cl Cl Cs Cs Cl Pb Cl Cl Cl Cl Cl Cs Cs Cl Pb Cl Cl Cl Cl Cl Cs Cs Cl Pb Cl Cl Cl Cl Cl Cs O O Ge O Ge O Ge O O O O Ge O Ge O Ge O O O O Ge O Ge O Ge O O O O Ge O Ge O Ge O O O O Ge O Ge O Ge O O O O Ge O Ge O Ge O O O O Ge O Ge O Ge O O O O Ge O Ge O Ge O O O O Ge O Ge O Ge O O O O Ge O Ge O Ge O O O O Ge O Ge O Ge O O O O Ge O Ge O Ge O O O O Ge O Ge O Ge O O O O Ge O Ge O Ge O O O O Ge O Ge O Ge O O O O Ge O Ge O Ge O O O O Ge O Ge O Ge O O O O Ge O Ge O Ge O O", "substrate_atoms": 72, "positions_from_the_learned_potential_A": [[-3.68, 7.33, 6.99], [-3.67, 11.0, 6.68], [-3.67, 11.0, 9.25], [1.88, 5.46, 9.26], [-1.89, 9.19, 9.26], [-5.45, 9.2, 9.26], [5.45, 5.46, 9.26], [-3.66, 11.0, 11.79], [0.01, 3.66, 11.85], [3.67, 7.33, 11.92], [-0.0, 14.67, 11.96], [0.0, 0.0, 14.5], [-1.8, 9.14, 14.5], [1.8, 5.54, 14.5], [5.54, 5.54, 14.5], [1.8, 1.8, 14.5], [-0.0, 7.34, 17.04], [-3.67, 7.34, 17.09], [-0.0, 3.67, 17.09], [3.67, 3.67, 17.14], [3.67, 3.67, 19.69], [1.87, 5.47, 19.69], [-1.87, 9.21, 19.69], [1.87, 1.87, 19.69], [5.47, 5.47, 19.69], [3.67, 3.67, 22.22], [-0.0, 3.67, 22.33], [3.67, 7.33, 22.42], [-0.0, 7.33, 22.42], [0.01, 0.03, 24.98], [-1.77, 9.15, 24.92], [1.76, 5.51, 24.95], [-1.76, 12.9, 24.93], [1.77, 1.84, 24.92], [-0.07, 7.29, 27.53], [-0.05, 3.68, 27.32], [3.66, 7.33, 6.99], [3.67, 11.0, 6.68], [3.67, 11.0, 9.25], [-5.45, 5.46, 9.26], [5.45, 9.19, 9.26], [1.89, 9.2, 9.26], [-1.88, 5.46, 9.26], [-3.66, 3.67, 11.79], [0.01, 11.0, 11.85], [-3.67, 7.33, 11.92], [-0.0, 7.33, 11.96], [0.0, 7.34, 14.5], [-1.8, 1.8, 14.5], [-5.54, 5.54, 14.5], [-1.8, 5.54, 14.5], [1.8, 9.14, 14.5], [0.0, 0.0, 17.04], [3.67, 7.34, 17.09], [-0.0, 11.01, 17.09], [3.67, 11.01, 17.14], [-3.67, 3.67, 19.69], [-5.47, 5.47, 19.69], [5.47, 9.21, 19.69], [1.87, 9.21, 19.69], [-1.87, 5.47, 19.69], [3.67, 11.0, 22.22], [0.01, 11.01, 22.35], [-3.66, 7.35, 22.39], [-0.02, 0.03, 22.41], [-0.02, 7.33, 24.99], [-1.79, 1.81, 24.95], [-5.53, 5.59, 24.87], [-1.8, 5.53, 24.9], [1.8, 9.09, 24.93], [-7.28, 7.34, 27.53], [0.13, 11.05, 27.24], [2.81, 10.64, 49.32], [0.93, 8.46, 48.57], [-1.98, 5.29, 47.23], [3.73, 6.6, 48.0], [1.94, 9.87, 48.15], [1.25, 5.61, 47.49], [0.44, 7.17, 47.57], [-1.62, 3.63, 47.16], [2.78, 9.18, 46.7], [0.39, 7.63, 45.87], [3.24, 5.62, 45.27], [2.62, 9.74, 45.08], [-3.88, 3.94, 44.8], [4.19, 7.11, 44.64], [1.05, 10.08, 44.38], [-2.27, 4.21, 44.22], [3.14, 8.37, 44.09], [0.27, 6.62, 43.3], [-2.21, 4.79, 42.59], [3.17, 10.3, 41.79], [0.13, 7.08, 41.62], [0.93, 8.61, 41.34], [-3.23, 4.34, 41.24], [3.38, 7.4, 41.12], [2.57, 8.93, 40.86], [0.69, 5.7, 40.7], [-2.18, 3.96, 39.91], [2.69, 9.46, 39.2], [0.72, 7.63, 38.4], [-2.32, 4.42, 38.23], [3.37, 5.95, 37.95], [1.66, 9.02, 37.85], [-3.96, 4.73, 37.73], [0.13, 6.27, 37.47], [-1.75, 3.04, 37.31], [2.72, 8.63, 36.52], [0.24, 6.79, 35.8], [-1.72, 5.03, 34.69], [2.56, 9.13, 34.84], [3.4, 10.67, 34.66], [4.17, 6.42, 34.4], [0.87, 9.44, 34.48], [-2.36, 3.56, 33.96], [3.11, 7.73, 33.96], [0.51, 6.13, 33.09], [-2.39, 3.79, 32.22], [2.56, 9.64, 32.21], [0.27, 6.38, 31.35], [1.02, 7.78, 30.67], [3.51, 10.8, 31.23], [3.43, 6.83, 31.05], [2.64, 8.39, 30.91], [-4.24, 5.04, 30.59], [3.54, 9.58, 29.92], [0.37, 3.3, 49.32], [5.82, 8.46, 48.57], [2.92, 5.29, 47.23], [-6.05, 6.6, 48.0], [-0.5, 2.54, 48.15], [-1.19, 12.95, 47.49], [5.33, 7.17, 47.57], [3.27, 3.63, 47.16], [0.34, 1.84, 46.7], [5.28, 7.63, 45.87], [0.79, 12.96, 45.27], [0.18, 2.4, 45.08], [1.01, 3.94, 44.8], [-5.59, 7.11, 44.64], [-1.39, 2.74, 44.38], [2.62, 4.21, 44.22], [0.69, 1.03, 44.09], [5.16, 6.62, 43.3], [2.69, 4.79, 42.59], [0.72, 2.96, 41.79], [5.02, 7.08, 41.62], [5.82, 8.61, 41.34], [1.66, 4.34, 41.24], [-6.41, 7.4, 41.12], [0.13, 1.6, 40.86], [5.58, 5.7, 40.7], [2.72, 3.96, 39.91], [0.24, 2.12, 39.2], [5.61, 7.63, 38.4], [2.57, 4.42, 38.23], [0.93, 13.28, 37.95], [-0.78, 1.68, 37.85], [0.93, 4.73, 37.73], [5.02, 6.27, 37.47], [-4.2, 10.38, 37.31], [0.27, 1.29, 36.52], [5.13, 6.79, 35.8], [3.23, 4.98, 34.78], [0.14, 1.79, 34.84], [1.0, 3.31, 34.66], [-5.73, 6.32, 34.53], [-1.52, 2.1, 34.44], [2.58, 3.59, 33.97], [-6.63, 7.71, 33.96], [5.29, 6.17, 33.1], [2.57, 3.86, 32.23], [0.22, 2.29, 32.24], [5.11, 6.41, 31.37], [5.89, 7.88, 30.77], [1.19, 3.41, 31.25], [-6.33, 6.81, 31.05], [0.2, 1.02, 30.97], [0.55, 4.87, 30.53], [1.11, 2.2, 29.94], [-2.08, 10.64, 49.32], [-3.96, 8.46, 48.57], [0.47, 12.63, 47.23], [-1.16, 6.6, 48.0], [-2.95, 9.87, 48.15], [-3.64, 5.61, 47.49], [-4.45, 7.17, 47.57], [0.82, 10.97, 47.16], [-2.11, 9.18, 46.7], [-4.51, 7.63, 45.87], [-1.65, 5.62, 45.27], [-2.27, 9.74, 45.08], [-1.43, 11.27, 44.8], [-0.7, 7.11, 44.64], [-3.84, 10.08, 44.38], [0.18, 11.55, 44.22], [-1.75, 8.37, 44.09], [-4.62, 6.62, 43.3], [0.24, 12.12, 42.59], [-1.73, 10.3, 41.79], [-4.77, 7.08, 41.62], [-3.97, 8.61, 41.34], [-0.78, 11.68, 41.24], [-1.51, 7.4, 41.12], [-2.32, 8.93, 40.86], [-4.2, 5.7, 40.7], [0.27, 11.29, 39.91], [-2.21, 9.46, 39.2], [-4.17, 7.63, 38.4], [0.13, 11.75, 38.23], [-1.52, 5.95, 37.95], [-3.23, 9.02, 37.85], [-1.51, 12.07, 37.73], [-4.76, 6.27, 37.47], [0.69, 10.38, 37.31], [-2.18, 8.63, 36.52], [-4.65, 6.79, 35.8], [0.68, 12.33, 35.16], [-2.31, 9.21, 34.9], [-1.52, 10.72, 34.68], [-0.64, 6.35, 34.37], [-3.91, 9.41, 34.26], [0.13, 11.0, 34.17], [-1.72, 7.81, 33.82], [-4.68, 5.79, 33.23], [0.2, 11.61, 32.56], [-1.76, 9.76, 31.83], [-4.75, 6.37, 31.59], [-3.85, 7.89, 31.57], [-0.61, 11.0, 31.1], [-1.43, 6.75, 31.21], [-2.18, 8.13, 31.95], [-1.74, 12.28, 30.58], [0.45, 10.45, 29.95]], "relaxed_positions_A": [[-3.68, 7.33, 6.99], [-3.67, 11.0, 6.68], [-3.67, 11.0, 9.25], [1.88, 5.46, 9.26], [-1.89, 9.19, 9.26], [-5.45, 9.2, 9.26], [5.45, 5.46, 9.26], [-3.66, 11.0, 11.79], [0.01, 3.66, 11.85], [3.67, 7.33, 11.92], [-0.0, 14.67, 11.96], [0.0, 0.0, 14.5], [-1.8, 9.14, 14.5], [1.8, 5.54, 14.5], [5.54, 5.54, 14.5], [1.8, 1.8, 14.5], [0.0, 7.34, 17.04], [-3.67, 7.34, 17.09], [0.0, 3.67, 17.09], [3.67, 3.67, 17.14], [3.67, 3.67, 19.69], [1.87, 5.47, 19.69], [-1.87, 9.21, 19.69], [1.87, 1.87, 19.69], [5.47, 5.47, 19.69], [3.67, 3.67, 22.24], [-0.0, 3.67, 22.28], [3.67, 7.33, 22.34], [-0.0, 7.32, 22.41], [0.0, 0.02, 25.01], [-1.77, 9.12, 24.95], [1.78, 5.5, 24.93], [-1.77, 12.89, 24.99], [1.78, 1.82, 24.99], [0.01, 7.28, 27.57], [-0.05, 3.68, 27.22], [3.66, 7.33, 6.99], [3.67, 11.0, 6.68], [3.67, 11.0, 9.25], [-5.45, 5.46, 9.26], [5.45, 9.19, 9.26], [1.89, 9.2, 9.26], [-1.88, 5.46, 9.26], [-3.66, 3.67, 11.79], [0.01, 11.0, 11.85], [-3.67, 7.33, 11.92], [-0.0, 7.33, 11.96], [0.0, 7.34, 14.5], [-1.8, 1.8, 14.5], [-5.54, 5.54, 14.5], [-1.8, 5.54, 14.5], [1.8, 9.14, 14.5], [0.0, 0.0, 17.04], [3.67, 7.34, 17.09], [0.0, 11.01, 17.09], [3.67, 11.01, 17.14], [-3.67, 3.67, 19.69], [-5.47, 5.47, 19.69], [5.47, 9.21, 19.69], [1.87, 9.21, 19.69], [-1.87, 5.47, 19.69], [3.67, 11.01, 22.24], [0.01, 11.01, 22.3], [-3.67, 7.35, 22.34], [-0.0, 0.02, 22.45], [0.0, 7.31, 24.97], [-1.8, 1.8, 24.98], [-5.51, 5.6, 24.95], [-1.81, 5.53, 24.92], [1.83, 9.07, 24.92], [-7.35, 7.35, 27.66], [0.14, 10.99, 27.18], [2.81, 10.65, 49.24], [0.93, 8.47, 48.5], [-1.98, 5.3, 47.16], [3.72, 6.61, 47.93], [1.94, 9.88, 48.07], [1.25, 5.62, 47.41], [0.43, 7.18, 47.5], [-1.63, 3.64, 47.08], [2.78, 9.19, 46.62], [0.38, 7.64, 45.79], [3.23, 5.63, 45.19], [2.62, 9.75, 45.0], [-3.88, 3.95, 44.73], [4.19, 7.12, 44.57], [1.05, 10.09, 44.31], [-2.27, 4.22, 44.15], [3.13, 8.38, 44.02], [0.26, 6.63, 43.22], [-2.21, 4.8, 42.51], [3.16, 10.31, 41.71], [0.12, 7.09, 41.54], [0.92, 8.62, 41.26], [-3.23, 4.35, 41.17], [3.37, 7.4, 41.04], [2.57, 8.94, 40.79], [0.69, 5.71, 40.62], [-2.18, 3.97, 39.83], [2.68, 9.47, 39.12], [0.71, 7.64, 38.32], [-2.33, 4.43, 38.15], [3.37, 5.96, 37.87], [1.66, 9.03, 37.78], [-3.97, 4.74, 37.65], [0.12, 6.28, 37.39], [-1.76, 3.05, 37.23], [2.71, 8.64, 36.44], [0.23, 6.8, 35.73], [-1.73, 5.04, 34.66], [2.55, 9.14, 34.76], [3.39, 10.68, 34.63], [4.16, 6.41, 34.33], [0.85, 9.45, 34.42], [-2.37, 3.57, 33.9], [3.08, 7.71, 33.9], [0.5, 6.08, 33.03], [-2.41, 3.82, 32.17], [2.58, 9.64, 32.2], [0.27, 6.36, 31.29], [0.99, 7.82, 30.71], [3.49, 10.82, 31.18], [3.41, 6.83, 31.02], [2.63, 8.4, 30.88], [-4.24, 5.05, 30.54], [3.54, 9.58, 29.89], [0.36, 3.31, 49.24], [5.82, 8.47, 48.5], [2.91, 5.3, 47.16], [-6.06, 6.61, 47.93], [-0.51, 2.55, 48.07], [-1.2, 12.96, 47.41], [5.32, 7.18, 47.5], [3.27, 3.64, 47.08], [0.33, 1.85, 46.62], [5.27, 7.64, 45.79], [0.79, 12.97, 45.19], [0.17, 2.41, 45.0], [1.01, 3.95, 44.73], [-5.6, 7.12, 44.57], [-1.4, 2.75, 44.31], [2.62, 4.22, 44.15], [0.69, 1.04, 44.02], [5.16, 6.63, 43.22], [2.68, 4.8, 42.51], [0.71, 2.97, 41.71], [5.01, 7.09, 41.54], [5.81, 8.62, 41.26], [1.66, 4.35, 41.17], [-6.41, 7.4, 41.04], [0.12, 1.61, 40.79], [5.58, 5.71, 40.62], [2.71, 3.97, 39.83], [0.23, 2.13, 39.12], [5.61, 7.64, 38.32], [2.57, 4.43, 38.15], [0.92, 13.29, 37.87], [-0.79, 1.69, 37.78], [0.93, 4.74, 37.65], [5.01, 6.28, 37.39], [-4.2, 10.38, 37.23], [0.26, 1.3, 36.44], [5.13, 6.8, 35.73], [3.21, 4.98, 34.74], [0.13, 1.79, 34.75], [0.99, 3.32, 34.6], [-5.73, 6.32, 34.46], [-1.54, 2.11, 34.37], [2.57, 3.6, 33.91], [-6.65, 7.7, 33.9], [5.28, 6.16, 33.04], [2.57, 3.87, 32.17], [0.21, 2.28, 32.17], [5.1, 6.4, 31.3], [5.87, 7.89, 30.74], [1.19, 3.4, 31.19], [-6.35, 6.82, 31.04], [0.19, 1.02, 30.85], [0.55, 4.86, 30.47], [1.14, 2.19, 29.87], [-2.08, 10.65, 49.24], [-3.97, 8.47, 48.5], [0.46, 12.64, 47.16], [-1.17, 6.61, 47.93], [-2.95, 9.88, 48.07], [-3.64, 5.62, 47.41], [-4.46, 7.18, 47.5], [0.82, 10.98, 47.08], [-2.11, 9.19, 46.62], [-4.51, 7.64, 45.79], [-1.66, 5.63, 45.19], [-2.28, 9.75, 45.0], [-1.44, 11.28, 44.73], [-0.7, 7.12, 44.57], [-3.84, 10.09, 44.31], [0.17, 11.56, 44.15], [-1.76, 8.38, 44.02], [-4.63, 6.63, 43.22], [0.23, 12.13, 42.51], [-1.73, 10.31, 41.71], [-4.77, 7.09, 41.54], [-3.97, 8.62, 41.26], [-0.79, 11.69, 41.17], [-1.52, 7.4, 41.04], [-2.32, 8.94, 40.79], [-4.2, 5.71, 40.62], [0.26, 11.3, 39.83], [-2.21, 9.47, 39.12], [-4.18, 7.64, 38.32], [0.12, 11.76, 38.15], [-1.52, 5.96, 37.87], [-3.23, 9.03, 37.78], [-1.52, 12.08, 37.65], [-4.77, 6.28, 37.39], [0.69, 10.38, 37.23], [-2.18, 8.64, 36.44], [-4.66, 6.8, 35.73], [0.69, 12.33, 35.13], [-2.32, 9.21, 34.82], [-1.53, 10.73, 34.64], [-0.65, 6.34, 34.3], [-3.92, 9.41, 34.19], [0.12, 11.01, 34.13], [-1.72, 7.81, 33.76], [-4.67, 5.81, 33.17], [0.2, 11.66, 32.54], [-1.7, 9.77, 31.8], [-4.75, 6.39, 31.53], [-3.85, 7.91, 31.52], [-0.56, 11.02, 31.05], [-1.44, 6.73, 31.17], [-2.17, 8.14, 31.85], [-1.73, 12.27, 30.54], [0.58, 10.49, 29.98]], "largest_force_eV_per_A": 0.051}, "notes_on_the_results": {"warnings": ["Cs₂PbCl₆'s bare levels, and so the dipole, are those of its partly filled plane, and may be far from a real surface's. So may the line-up, where the crystals hardly bond.", "Alone, the slab of GeO₂ has states deep in its gap, as a face that isn't fully reconstructed does. Its bare levels, the dipole and the work may therefore be far from a real surface's, and so may the line-up where the crystals hardly bond.", "The joined cell has rearranged, moving an atom of O in GeO₂ by 2.0 Å, and another search could end elsewhere.", "Alone, the slab of GeO₂ has rearranged, moving an atom of O by 2.0 Å. Its bare levels are that slab's, and the work is measured against it.", "The joined cell is the search's own, and wasn't started again from the lower bare film, so it may not be the lowest. A lower one would have a higher work, and could have another line-up and dipole.", "The comparison with measurements had each search's own bare slabs and joined cell, so it doesn't test a work that is found this way.", "The comparison with measurements had no search of the whole zone, and took every spin–orbit shift from r²SCAN, so it doesn't test how the edges of Cs₂PbCl₆ are found here."], "why_null": "Values of valence_offset_eV, conduction_offset_eV, work_of_separation_J_per_m2, interface_dipole_eV, alignment, shortest_distance_across_A and bonding that aren't known to be sound are left out."}, "run_times": ["structure search with the learned potential PET-MAD and D3 (234 atoms): 1,378 s on 16 vCPUs (AMD EPYC).", "r²SCAN+rVV10 potentials and edges of a bulk crystal in our DFT code, 2 runs (9 atoms): 4 to 6 s each on 16 vCPUs (AMD EPYC).", "HSE06 band edges of a bulk crystal in our DFT code, 2 runs (9 atoms): 9 to 17 s each on 16 vCPUs (AMD EPYC, Intel Xeon).", "r²SCAN+rVV10 relaxation of a slab in our DFT code, 3 runs (72 to 234 atoms): 72 to 934 s each on 16 vCPUs (AMD EPYC, Intel Xeon).", "r²SCAN+rVV10 single point of a slab in our DFT code, 3 runs (72 to 234 atoms): 26 to 244 s each on 16 vCPUs (AMD EPYC, Intel Xeon).", "r²SCAN+rVV10 relaxation of the film that starts from the table's slab in our DFT code (162 atoms): 574 s on 16 vCPUs (Intel Xeon).", "r²SCAN+rVV10 single point of the film that starts from the table's slab in our DFT code (162 atoms): 88 s on 16 vCPUs (Intel Xeon).", "HSE06 band edges of Cs₂PbCl₆, at listed points and over the zone, in our DFT code (9 atoms): 24 s on 16 vCPUs (Intel Xeon).", "HSE06 band edges of Cs₂PbCl₆ over the zone, without and with spin–orbit coupling, each started from r²SCAN, in our DFT code (9 atoms): 201 s on 16 vCPUs (Intel Xeon).", "HSE06 band edges of GeO₂, at listed points and over the zone, in our DFT code (9 atoms): 12 s on 16 vCPUs (Intel Xeon)."]}